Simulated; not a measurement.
{"formula": "Lu6IrO12", "space_group": "R-3", "property": "Bader charges", "method": {"name": "r²SCAN, with Bader's analysis of the density", "program": "our DFT code", "known_error": "In our tests on over 100 crystals, our DFT code's and VASP's mean charges of an element differed by 0.01 e in the median, and by about 0.3 e at most, in perchlorates, where our DFT code's match a calculation with all the electrons."}, "notes": ["Sites are numbered by element in the order of the structure's list, and are given only where an element's atoms differ by 0.05 e or more.", "A Bader charge is not an oxidation state: in a salt it's usually smaller, and in an alloy it also counts how the atoms share the space.", "Our own script averages the atoms' charges, and gives any maximum of the density on a bond between two like atoms of a non-metal or metalloid to those atoms.", "The values leave out spin–orbit coupling.", "The remaining notes are on the crystal's structure and ground state.", "With spin–orbit coupling a gap in r²SCAN is usually too narrow, so it needn't be nearer the real one than the gap without.", "The magnetic orders were compared without spin–orbit coupling, which is strong on Ir, and can change which is lowest.", "r²SCAN can choose the wrong magnetic order, or give one to a crystal that really has none."], "caution": "The crystal's structure or ground state is in some doubt; see the notes after the results.", "structure": {"cell": {"a": 9.591, "c": 9.106}, "sites": [["Lu", "18f", 0.0408, 0.2541, 0.6432], ["Ir", "3a", 0, 0, 0], ["O", "18f", 0.0311, 0.2216, 0.3989], ["O", "18f", 0.0381, 0.1879, 0.8872]], "relaxed_in": "r²SCAN", "starting_structure": "a guess, made by putting other elements into another crystal's structure, and relaxing or resizing it with learned potentials"}, "values": {"mean_charges_e": {"Lu": 2.21, "Ir": 2.3, "O": -1.3}, "charges_of_unlike_sites_e": {"O1": -1.42, "O2": -1.17}, "mean_basin_volumes_Å3": {"Lu": 11.8, "Ir": 10.9, "O": 13.3}}, "ground_state": {"method": "r²SCAN", "program": "our DFT code", "energy_above_hull_meV_per_atom": 0, "magnetic_order": "antiferromagnetic"}, "notes_on_the_results": {"notes": ["The remaining notes are on the crystal's structure and ground state.", "The ground state's band edges weren't searched for again with spin–orbit coupling, so its gap with that may be too wide.", "Without a U, the gap in r²SCAN of a compound with moments on an open d shell can be several times too narrow."]}, "run_times": {"this_property": ["Our DFT code, r²SCAN single point with Bader charges (38 atoms, 80 k-points, spin-polarised): 1.8 min on 16 vCPUs (AMD EPYC)."]}}